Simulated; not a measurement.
{"subject": "Diffusion of O as an interstitial along the coincidence interface of tetragonal MoSi2(110) with Ru(0001)", "series": ["Interstitials diffusing along the coincidence interface of tetragonal MoSi2(110) with Ru(0001), in which the moving element changes", "Diffusion of O as an interstitial along interfaces of MoSi2 (C11b), in which the liner or cap changes"], "method": "Plane-wave PAW r²SCAN, at a cutoff of 540 eV, with no spin–orbit coupling, zero-point energy, tunnelling or entropy. The periodic cell has 202 sites and one defect, 11.9 Å from its images. Its size is fixed, as are the atoms at its second interface, 13.5 Å away through the MoSi2 and 8.6 Å on the other side. The perfect crystal's cell has 81 sites, and meshes that are about as dense. The perfect crystal's lowest form was also relaxed in r²SCAN in a cell of 432 sites. That changes its lowest energy by -0.08 eV in r²SCAN, -0.08 eV in PBEsol and -0.08 eV in RPBE, and the segregation energies count from there. The perfect crystal's barriers are still the smaller cell's. A learned potential proposed the defect's forms and the hops between them, some of several atoms at once, from 4.5 Å into the MoSi2, where heights are negative, to 1.0 Å beyond the interface. The guest wasn't tried on the sites of the Ru or inside that, where it may lie lower. An optimiser of ours then relaxed on r²SCAN's forces the forms that might be lowest, and the forms and saddles of the lowest routes, aiming at 0.03 eV/Å, on 4 k-points and with a Gaussian smearing of 0.25 eV. Those runs had no spin. Hops in which atoms pass from site to site in a ring round the cell, or that take an antisite about half its width from the rest of the defect, were left out. Each relaxed hop was traced from end to end, in steps that move no atom by more than about 1 Å, so a short one may have no points but its ends and its top. No frequencies were calculated. Each energy is a single point on 21 k-points, with a search for lower electronic states, extrapolated from a smearing of 0.15 eV. There the program solves a few k-points and interpolates to the rest, and the search's trials take a coarser mesh. The other methods are such single points on r²SCAN's deciding structures, on 21 k-points, scaled to their own volume of MoSi2: PBEsol (510 eV, lengths × 0.9978) and RPBE (510 eV, lengths × 1.0101). Lengths, charges and moments are r²SCAN's. A route is a chain of hops that carries O on without end, at least partly along the named direction, and its migration barrier is its highest point over that defect's lowest form. Each migration barrier counts from the lowest state in its own cell, so where the interface binds the mover it can have a higher one than the crystal and still carry more.", "known_errors": "In random cases without a gap, a second search, twice as hard and on another potential, changed the easiest direction's value by 0.03 eV on average (2% of the mean value), and by over 0.1 eV in 4 of 32, and the other direction's by 0.02 eV on average (1% of the mean value), and by over 0.1 eV in 3 of 32. In tests, mostly of metals' grain boundaries, a new search in a cell of about twice the area changed the easiest direction's value by 0.15 eV on average (8% of the mean value), and by over 0.1 eV in 7 of 12, and the other direction's by 0.13 eV on average (6% of the mean value), and by over 0.1 eV in 3 of 11. One ordered boundary or interface at 0 K isn't a real one, which is more disordered and has many routes. In MoSi2 and WSi2 a defect's energy can converge slowly with the cell's size. So a weak binding's sign may differ at a lower coverage. ", "lab_check": "This sort missed its lab check, of activation energies along wires' interfaces. Differences between liners or caps were off by 0.39 eV, or 128% of their measured size. Real liners and caps are often amorphous, and ours are crystals.", "clean_interface": {"method": "r²SCAN", "surface_cells_of_wire_and_partner": [7, 19], "angle_between_their_shortest_lattice_vectors_deg": 4.2, "wire_strain_percent": 0, "partner_principal_strains_percent": [1.6, 1.3], "wire_thickness_A": 13.5, "partner_thickness_A": 8.6, "wire_atoms_in_a_full_layer": 21, "wire_atoms_added_at_the_interface": 0, "wires_outer_layers": [{"atoms": 21, "spacing_from_the_partners_first_layer_A": 2.22}], "pairs_across_the_interface": {"Mo-Ru": {"shortest_A": 2.49, "within_3.6_A": {"pairs_per_nm2": 21.8, "mean_A": 2.98}}, "Si-Ru": {"shortest_A": 2.32, "within_3.08_A": {"pairs_per_nm2": 26.6, "mean_A": 2.64}}}, "work_of_separation_J_m2": 4.24, "work_of_parting_one_layer_within_the_wire_J_m2": 3.73, "found_by": "learned potentials' searches over translations and the number of the wire's formula units, with the lowest forms relaxed in r²SCAN. The orientation and termination were chosen, and the interface was kept sharp."}, "in_the_perfect_crystal": [{"defect": "O as an interstitial", "searched": {"PET-MAD": {"starts": 34, "forms": 5, "paths": 188}, "r²SCAN": {"forms": 4, "paths": 18, "further_tops_looked_at": 24}}, "forms": [{"form": "A", "O": {"neighbours_A": {"Si": [1.79, 1.79], "Mo": [2.04, 2.04]}, "next_atom_beyond_those_A": 2.54, "Voronoi_volume_A3": 8.7, "Bader_charge_e": -1.67}, "over_the_lowest_form_eV": {"r²SCAN": 0.0}}, {"form": "B", "O": {"neighbours_A": {"Si": [1.6, 1.74], "Mo": [1.98]}, "next_atom_beyond_those_A": 2.5, "Voronoi_volume_A3": 9.4, "Bader_charge_e": -1.72}, "over_the_lowest_form_eV": {"r²SCAN": 0.14}}], "main_hops": [{"hop": 1, "between_forms": ["B", "B"], "atoms_that_move_A": [["O", 0.9]], "O_at_the_top": {"neighbours_A": {"Si": [1.62, 1.92, 1.95], "Mo": [1.99]}, "next_atom_beyond_those_A": 2.79, "Voronoi_volume_A3": 9.2, "Bader_charge_e": -1.74}, "top_over_its_two_ends_eV": {"r²SCAN": [0.05, 0.05]}, "top_over_the_lowest_form_eV": {"r²SCAN": 0.18}}, {"hop": 2, "between_forms": ["B", "A"], "atoms_that_move_A": [["O", 1.44]], "O_at_the_top": {"neighbours_A": {"Si": [1.83, 1.83, 1.88], "Mo": [2.02]}, "next_atom_beyond_those_A": 2.55, "Voronoi_volume_A3": 9.0, "Bader_charge_e": -1.74}, "top_over_its_two_ends_eV": {"r²SCAN": [0.72, 0.86]}, "top_over_the_lowest_form_eV": {"r²SCAN": 0.86}}], "lowest_route_in_any_direction": {"hops_in_a_repeat": 3, "repeat_A": 3.2, "highest_hop": 2, "migration_barrier_eV": {"r²SCAN": 0.86, "PBEsol": 0.87, "RPBE": 0.82}}}], "at_the_interface": [{"defect": "O as an interstitial", "searched": {"PET-MAD": {"starts": 224, "forms": 149, "paths": 757}, "r²SCAN": {"forms": 24, "paths": 17, "further_tops_looked_at": 33}}, "forms": [{"form": "A", "O": {"height_A": -1.45, "neighbours_A": {"Si": [1.75, 1.77], "Mo": [2.08, 2.16]}, "next_atom_beyond_those_A": 2.92, "Voronoi_volume_A3": 10.2, "Bader_charge_e": -1.63}, "over_the_lowest_form_eV": {"r²SCAN": 0.0}}, {"form": "B", "O": {"height_A": -2.04, "neighbours_A": {"Si": [1.79, 1.84], "Mo": [1.98, 2.18]}, "next_atom_beyond_those_A": 2.62, "Voronoi_volume_A3": 9.8, "Bader_charge_e": -1.59}, "over_the_lowest_form_eV": {"r²SCAN": 0.33}}, {"form": "C", "O": {"height_A": -1.65, "neighbours_A": {"Si": [1.72, 1.81, 2.04], "Mo": [2.01]}, "next_atom_beyond_those_A": 2.77, "Voronoi_volume_A3": 9.7, "Bader_charge_e": -1.7}, "over_the_lowest_form_eV": {"r²SCAN": 0.56}}, {"form": "D", "O": {"height_A": -1.73, "neighbours_A": {"Si": [1.66]}, "next_atom_beyond_those_A": 2.13, "Voronoi_volume_A3": 9.9, "Bader_charge_e": -1.45}, "atoms_between_sites": ["O", "Si"], "over_the_lowest_form_eV": {"r²SCAN": 0.71}}, {"form": "E", "O": {"height_A": -2.08, "neighbours_A": {"Si": [1.78, 1.82], "Mo": [1.99, 2.15]}, "next_atom_beyond_those_A": 2.6, "Voronoi_volume_A3": 9.5, "Bader_charge_e": -1.62}, "over_the_lowest_form_eV": {"r²SCAN": 0.73}}, {"form": "F", "O": {"height_A": -1.94, "neighbours_A": {"Si": [1.66, 1.79]}, "next_atom_beyond_those_A": 2.23, "Voronoi_volume_A3": 9.8, "Bader_charge_e": -1.66}, "atoms_between_sites": ["O", "Si"], "host_atoms_well_off_their_sites": 1, "over_the_lowest_form_eV": {"r²SCAN": 0.81}}, {"form": "G", "O": {"height_A": -2.0, "neighbours_A": {"Si": [1.81, 1.83], "Mo": [2.02, 2.19]}, "next_atom_beyond_those_A": 2.52, "Voronoi_volume_A3": 9.6, "Bader_charge_e": -1.62}, "over_the_lowest_form_eV": {"r²SCAN": 1.02}}], "main_hops": [{"hop": 1, "between_forms": ["E", "F"], "atoms_that_move_A": [["O", 1.54], ["Si", 0.81]], "O_at_the_top": {"height_A": -1.98, "neighbours_A": {"Si": [1.68]}, "next_atom_beyond_those_A": 2.02, "Voronoi_volume_A3": 9.3, "Bader_charge_e": -1.52}, "top_over_its_two_ends_eV": {"r²SCAN": [0.39, 0.31]}, "top_over_the_lowest_form_eV": {"r²SCAN": 1.12}}, {"hop": 2, "between_forms": ["A", "D"], "atoms_that_move_A": [["O", 1.71], ["Si", 0.9]], "O_at_the_top": {"height_A": -1.58, "neighbours_A": {"Si": [1.64, 2.17], "Mo": [2.01, 2.07]}, "next_atom_beyond_those_A": 2.67, "Voronoi_volume_A3": 9.9, "Bader_charge_e": -1.51}, "top_over_its_two_ends_eV": {"r²SCAN": [1.14, 0.43]}, "top_over_the_lowest_form_eV": {"r²SCAN": 1.14}}, {"hop": 3, "between_forms": ["G", "C"], "atoms_that_move_A": [["O", 1.41]], "O_at_the_top": {"height_A": -1.97, "neighbours_A": {"Si": [1.73, 1.8], "Mo": [1.97]}, "next_atom_beyond_those_A": 2.48, "Voronoi_volume_A3": 10.0, "Bader_charge_e": -1.62}, "top_over_its_two_ends_eV": {"r²SCAN": [0.13, 0.59]}, "top_over_the_lowest_form_eV": {"r²SCAN": 1.15}}, {"hop": 4, "between_forms": ["F", "B"], "atoms_that_move_A": [["O", 1.63], ["Si", 0.83]], "O_at_the_top": {"height_A": -1.93, "neighbours_A": {"Si": [1.64, 1.95], "Mo": [2.14]}, "next_atom_beyond_those_A": 2.51, "Voronoi_volume_A3": 9.9, "Bader_charge_e": -1.58}, "top_over_its_two_ends_eV": {"r²SCAN": [0.5, 0.98]}, "top_over_the_lowest_form_eV": {"r²SCAN": 1.31}}], "lowest_route_along_[-111]": {"hops_in_a_repeat": 15, "repeat_A": {"[-111]": 9.06, "the normal to [-111]": 7.84}, "highest_hop": 4, "migration_barrier_eV": {"r²SCAN": 1.31, "PBEsol": 1.21, "RPBE": 1.19}}, "lowest_route_along_the_normal_to_[-111]": {"hops_in_a_repeat": 15, "repeat_A": {"[-111]": 9.06, "the normal to [-111]": 7.84}, "highest_hop": 4, "migration_barrier_eV": {"r²SCAN": 1.31, "PBEsol": 1.21, "RPBE": 1.19}}}], "result": {"in the perfect crystal": {"migration_barrier_eV": {"r²SCAN": 0.86, "PBEsol": 0.87, "RPBE": 0.82}}, "along [-111]": {"migration_barrier_eV": {"r²SCAN": 1.31, "PBEsol": 1.21, "RPBE": 1.19}}, "along the normal to [-111]": {"migration_barrier_eV": {"r²SCAN": 1.31, "PBEsol": 1.21, "RPBE": 1.19}}, "segregation_energy_eV_negative_if_bound": {"r²SCAN": -1.77, "PBEsol": -1.5, "RPBE": -1.53}, "easiest_top_over_the_lowest_state_in_the_perfect_crystal_eV": {"r²SCAN": -0.46, "PBEsol": -0.29, "RPBE": -0.34}, "easiest_direction_less_the_perfect_crystal_eV": {"r²SCAN": 0.45, "PBEsol": 0.34, "RPBE": 0.37}, "agreement": "The methods agree on the sign. In r²SCAN, PBEsol and RPBE the migration barrier is higher along the interface. They span 0.11 eV, or 24% of the largest.", "with_the_segregation_energy_counted": {"about": "That difference plus the segregation energy is the change in the activation energy of the flux that this defect carries, while it's dilute and in equilibrium with the perfect crystal. A strongly bound one soon fills its sites, and then gains less. Another defect may carry more.", "easiest_direction_less_the_perfect_crystal_eV": {"r²SCAN": -1.32, "PBEsol": -1.16, "RPBE": -1.16}, "agreement": "The methods agree on the sign. In r²SCAN, PBEsol and RPBE that flux has a lower activation energy along the interface. They span 0.16 eV, or 12% of the largest."}, "log10_rates": {"about": "The common logarithm of (kT/h) exp(−E/kT), per second, with that migration barrier as E. The prefactor is assumed, and entropies and correlation are left out, so it may be off by a few powers of ten. It's for a defect that is already there.", "at_100_C": {"easiest direction": {"r²SCAN": -4.8, "PBEsol": -3.5, "RPBE": -3.2, "spread": 1.6}, "perfect crystal": {"r²SCAN": 1.3, "PBEsol": 1.1, "RPBE": 1.8, "spread": 0.7}}, "at_400_C": {"easiest direction": {"r²SCAN": 3.3, "PBEsol": 4.1, "RPBE": 4.2, "spread": 0.9}, "perfect crystal": {"r²SCAN": 6.7, "PBEsol": 6.6, "RPBE": 7.0, "spread": 0.4}}}}, "structures": {"of": "O as an interstitial, at the interface, relaxed in r²SCAN", "cell_A": [[11.2827, 3.9183, 0.0], [2.2264, 11.755, 0.0], [-0.1415, 0.4858, 22.0889]], "interface_at_z_A": 11.04, "symbols": "Mo Si Si Mo Si Si Mo Si Si Mo Si Si Mo Si Si Mo Si Si Mo Si Si Ru Ru Ru Ru Ru Ru Ru Ru Ru Ru Ru Ru Ru Ru Ru Ru Ru Ru Ru Mo Si Si Mo Si Si Mo Si Si Mo Si Si Mo Si Si Mo Si Si Mo Si Si Mo Si Si Mo Si Si Mo Si Si Mo Si Si Mo Si Si Mo Si Si Mo Si Si Mo Si Si Mo Si Si Mo Si Si Mo Si Si Mo Si Si Mo Si Si Mo Si Si Mo Si Si Mo Si Si Mo Si Si Mo Si Si Mo Si Si Mo Si Si Mo Si Si Mo Si Si Mo Si Si Mo Si Si Mo Si Si Mo Si Si Mo Si Si Mo Si Si Ru Ru Ru Ru Ru Ru Ru Ru Ru Ru Ru Ru Ru Ru Ru Ru Ru Ru Ru Ru Ru Ru Ru Ru Ru Ru Ru Ru Ru Ru Ru Ru Ru Ru Ru Ru Ru Ru Ru Ru Ru Ru Ru Ru Ru Ru Ru Ru Ru Ru Ru Ru Ru Ru Ru Ru Ru O", "lowest_form_A": [[2.5, 11.25, 20.72], [4.72, 12.71, 20.68], [0.22, 2.16, 20.59], [2.5, 3.48, 20.75], [4.75, 4.82, 20.56], [2.54, 6.05, 20.6], [7.04, 3.48, 20.78], [9.34, 4.8, 20.55], [7.06, 5.98, 20.79], [4.81, 7.43, 20.72], [7.12, 8.63, 20.69], [4.74, 10.0, 20.6], [9.29, 7.38, 20.77], [11.5, 8.68, 20.88], [9.27, 10.03, 20.61], [6.96, 11.34, 20.73], [9.26, 12.56, 20.56], [4.84, 2.19, 20.78], [11.53, 11.27, 20.73], [2.46, 8.65, 20.67], [11.45, 14.01, 20.78], [3.4, 9.28, 18.56], [11.99, 13.38, 18.61], [1.87, 7.05, 18.46], [3.05, 4.6, 18.41], [10.33, 11.2, 18.42], [11.6, 8.72, 18.48], [1.46, 2.29, 18.46], [7.72, 11.38, 18.33], [8.82, 8.96, 18.47], [10.04, 6.39, 18.44], [2.12, 11.88, 18.35], [6.13, 9.22, 18.63], [7.29, 6.72, 18.57], [8.41, 4.15, 18.4], [4.52, 6.76, 18.34], [5.79, 4.34, 18.43], [9.2, 13.72, 18.43], [4.15, 2.09, 18.53], [4.85, 11.59, 18.59], [3.78, 8.84, 0.86], [6.02, 10.15, 0.83], [3.76, 11.45, 0.84], [6.01, 12.77, 0.87], [6.07, 2.33, 0.89], [3.79, 3.62, 0.86], [10.54, 12.75, 0.87], [12.81, 14.07, 0.87], [8.32, 3.62, 0.86], [6.04, 4.93, 0.88], [8.32, 6.23, 0.88], [6.04, 7.54, 0.86], [10.57, 4.92, 0.88], [1.53, 2.32, 0.86], [10.53, 7.53, 0.91], [8.28, 8.86, 0.86], [10.55, 10.16, 0.85], [8.27, 11.46, 0.83], [1.54, 4.93, 0.88], [3.8, 6.24, 0.83], [1.52, 7.53, 0.86], [4.92, 6.87, 3.12], [7.18, 8.19, 3.11], [4.9, 9.48, 3.11], [7.16, 10.8, 3.11], [9.43, 12.1, 3.12], [7.14, 13.4, 3.12], [11.68, 10.79, 3.12], [2.67, 8.19, 3.11], [11.66, 13.4, 3.12], [7.19, 2.96, 3.13], [9.46, 4.26, 3.12], [7.16, 5.56, 3.12], [2.65, 10.79, 3.12], [4.91, 12.1, 3.12], [0.4, 1.64, 3.12], [9.43, 6.88, 3.13], [11.71, 8.19, 3.13], [9.42, 9.49, 3.12], [2.67, 2.96, 3.13], [4.93, 4.27, 3.13], [2.66, 5.57, 3.13], [6.06, 4.91, 5.38], [8.32, 6.21, 5.38], [6.03, 7.51, 5.38], [8.31, 8.82, 5.36], [10.57, 10.14, 5.38], [8.29, 11.43, 5.35], [1.54, 4.9, 5.38], [3.8, 6.22, 5.38], [1.52, 7.51, 5.38], [10.55, 12.74, 5.37], [12.82, 14.05, 5.39], [8.31, 3.59, 5.39], [3.79, 8.82, 5.37], [6.04, 10.13, 5.35], [3.77, 11.43, 5.39], [10.58, 4.9, 5.38], [1.56, 2.3, 5.39], [10.56, 7.5, 5.39], [6.03, 12.75, 5.37], [6.08, 2.3, 5.39], [3.79, 3.6, 5.39], [7.2, 2.95, 7.63], [9.47, 4.23, 7.67], [7.2, 5.53, 7.65], [9.46, 6.82, 7.62], [11.7, 8.15, 7.63], [9.43, 9.46, 7.62], [2.67, 2.95, 7.64], [4.94, 4.25, 7.64], [2.66, 5.55, 7.67], [11.71, 10.77, 7.62], [2.67, 8.17, 7.66], [11.65, 13.36, 7.62], [4.92, 6.85, 7.64], [7.21, 8.17, 7.6], [4.94, 9.48, 7.64], [2.66, 10.76, 7.64], [4.9, 12.1, 7.66], [0.43, 1.62, 7.66], [7.18, 10.76, 7.49], [9.4, 12.07, 7.64], [7.15, 13.4, 7.64], [10.5, 12.66, 9.83], [12.75, 13.97, 9.82], [8.32, 3.6, 10.01], [10.63, 4.83, 9.89], [1.5, 2.31, 10.02], [10.53, 7.49, 9.86], [5.93, 12.98, 9.95], [8.34, 13.94, 9.83], [3.85, 3.7, 9.94], [1.52, 4.86, 9.88], [3.78, 6.26, 10.0], [1.56, 7.46, 10.09], [6.07, 4.9, 9.86], [8.36, 6.1, 10.06], [6.15, 7.41, 9.71], [3.84, 8.82, 9.86], [6.15, 9.75, 10.34], [3.82, 11.35, 9.94], [8.4, 8.68, 9.83], [10.61, 10.1, 9.76], [8.49, 11.12, 10.3], [2.11, 10.25, 12.08], [10.58, 14.3, 12.18], [11.76, 11.92, 12.2], [1.74, 5.58, 12.26], [9.12, 12.15, 12.27], [10.24, 9.57, 12.07], [11.42, 7.06, 12.01], [6.33, 12.31, 12.32], [7.57, 9.83, 12.26], [8.72, 7.3, 12.18], [9.83, 4.88, 12.28], [4.78, 10.09, 12.19], [5.94, 7.57, 12.12], [7.22, 5.07, 12.21], [3.22, 7.74, 12.22], [4.41, 5.29, 12.14], [5.58, 2.86, 12.01], [2.87, 3.04, 12.04], [3.62, 12.5, 12.07], [3.36, 9.34, 14.28], [11.95, 13.48, 14.25], [1.82, 7.1, 14.34], [3.0, 4.58, 14.26], [10.38, 11.15, 14.25], [11.57, 8.71, 14.23], [1.47, 2.33, 14.25], [7.63, 11.4, 14.34], [8.86, 8.9, 14.31], [10.05, 6.48, 14.26], [2.17, 11.81, 14.25], [6.07, 9.13, 14.27], [7.28, 6.69, 14.25], [8.45, 4.16, 14.34], [4.56, 6.86, 14.24], [5.77, 4.38, 14.28], [9.14, 13.74, 14.27], [4.2, 2.13, 14.29], [4.89, 11.62, 14.3], [2.06, 10.23, 16.38], [10.64, 14.31, 16.38], [11.78, 11.89, 16.35], [1.71, 5.49, 16.37], [9.1, 12.11, 16.29], [10.26, 9.59, 16.38], [11.46, 7.14, 16.38], [6.31, 12.29, 16.4], [7.51, 9.78, 16.37], [8.72, 7.34, 16.36], [9.9, 4.88, 16.29], [4.78, 10.02, 16.38], [5.98, 7.56, 16.39], [7.16, 5.13, 16.39], [3.27, 7.78, 16.36], [4.45, 5.25, 16.28], [5.6, 2.8, 16.38], [2.89, 3.01, 16.35], [3.59, 12.49, 16.36], [6.89, 11.18, 9.59]], "top_of_the_easiest_route_A": [[2.5, 11.25, 20.72], [4.72, 12.71, 20.68], [0.22, 2.16, 20.59], [2.5, 3.48, 20.75], [4.75, 4.82, 20.56], [2.54, 6.05, 20.6], [7.04, 3.48, 20.78], [9.34, 4.8, 20.55], [7.06, 5.98, 20.79], [4.81, 7.43, 20.72], [7.12, 8.63, 20.69], [4.74, 10.0, 20.6], [9.29, 7.38, 20.77], [11.5, 8.68, 20.88], [9.27, 10.03, 20.61], [6.96, 11.34, 20.73], [9.26, 12.56, 20.56], [4.84, 2.19, 20.78], [11.53, 11.27, 20.73], [2.46, 8.65, 20.67], [11.45, 14.01, 20.78], [3.4, 9.28, 18.56], [11.99, 13.38, 18.61], [1.87, 7.05, 18.46], [3.05, 4.6, 18.41], [10.33, 11.2, 18.42], [11.6, 8.72, 18.48], [1.46, 2.29, 18.46], [7.72, 11.38, 18.33], [8.82, 8.96, 18.47], [10.04, 6.39, 18.44], [2.12, 11.88, 18.35], [6.13, 9.22, 18.63], [7.29, 6.72, 18.57], [8.41, 4.15, 18.4], [4.52, 6.76, 18.34], [5.79, 4.34, 18.43], [9.2, 13.72, 18.43], [4.15, 2.09, 18.53], [4.85, 11.59, 18.59], [3.77, 8.86, 0.86], [6.01, 10.18, 0.84], [3.75, 11.47, 0.84], [6.0, 12.79, 0.87], [6.06, 2.35, 0.89], [3.78, 3.64, 0.85], [10.53, 12.76, 0.88], [12.8, 14.09, 0.87], [8.3, 3.64, 0.86], [6.03, 4.95, 0.88], [8.3, 6.26, 0.88], [6.03, 7.56, 0.86], [10.56, 4.94, 0.88], [1.52, 2.34, 0.86], [10.52, 7.54, 0.91], [8.27, 8.88, 0.87], [10.54, 10.18, 0.85], [8.26, 11.48, 0.84], [1.53, 4.95, 0.88], [3.79, 6.26, 0.83], [1.5, 7.55, 0.86], [4.9, 6.91, 3.12], [7.16, 8.23, 3.11], [4.88, 9.52, 3.11], [7.14, 10.83, 3.13], [9.4, 12.14, 3.12], [7.12, 13.44, 3.13], [11.66, 10.83, 3.13], [2.65, 8.22, 3.11], [11.64, 13.43, 3.12], [7.17, 2.99, 3.13], [9.43, 4.3, 3.12], [7.15, 5.6, 3.11], [2.63, 10.82, 3.13], [4.89, 12.14, 3.12], [0.38, 1.67, 3.12], [9.41, 6.91, 3.13], [11.68, 8.23, 3.12], [9.39, 9.52, 3.12], [2.64, 2.99, 3.13], [4.91, 4.3, 3.12], [2.63, 5.6, 3.12], [6.04, 4.97, 5.36], [8.3, 6.27, 5.38], [6.01, 7.56, 5.38], [8.28, 8.87, 5.37], [10.54, 10.19, 5.38], [8.25, 11.48, 5.39], [1.51, 4.95, 5.37], [3.78, 6.27, 5.35], [1.49, 7.57, 5.37], [10.51, 12.8, 5.38], [12.79, 14.1, 5.38], [8.28, 3.64, 5.39], [3.76, 8.87, 5.38], [6.02, 10.19, 5.39], [3.74, 11.48, 5.38], [10.54, 4.95, 5.39], [1.52, 2.35, 5.36], [10.53, 7.56, 5.39], [5.99, 12.8, 5.39], [6.04, 2.35, 5.39], [3.75, 3.65, 5.39], [7.13, 3.02, 7.65], [9.43, 4.3, 7.68], [7.17, 5.61, 7.65], [9.43, 6.91, 7.64], [11.66, 8.23, 7.64], [9.38, 9.53, 7.63], [2.65, 2.99, 7.68], [4.93, 4.35, 7.55], [2.56, 5.7, 7.6], [11.64, 10.84, 7.62], [2.62, 8.25, 7.66], [11.62, 13.44, 7.62], [4.88, 6.9, 7.63], [7.18, 8.24, 7.6], [4.88, 9.53, 7.65], [2.62, 10.83, 7.63], [4.88, 12.14, 7.66], [0.39, 1.68, 7.67], [7.13, 10.83, 7.62], [9.38, 12.14, 7.66], [7.11, 13.42, 7.65], [10.52, 12.76, 9.83], [12.7, 14.08, 9.84], [8.3, 3.7, 10.06], [10.59, 4.92, 9.88], [1.54, 2.31, 10.05], [10.46, 7.64, 9.93], [5.97, 12.73, 9.87], [8.37, 13.92, 9.87], [4.15, 3.36, 10.52], [1.48, 4.92, 9.82], [3.79, 6.41, 10.12], [1.54, 7.51, 10.06], [6.06, 5.02, 9.88], [8.3, 6.23, 10.02], [6.06, 7.6, 9.74], [3.76, 8.89, 9.85], [6.05, 10.14, 10.04], [3.75, 11.38, 9.91], [8.27, 8.87, 9.84], [10.51, 10.27, 9.81], [8.21, 11.42, 10.08], [2.13, 10.22, 12.1], [10.61, 14.28, 12.19], [11.77, 11.9, 12.19], [1.76, 5.55, 12.25], [9.15, 12.09, 12.22], [10.29, 9.51, 12.02], [11.43, 7.03, 11.98], [6.4, 12.19, 12.26], [7.53, 9.84, 12.19], [8.73, 7.29, 12.15], [9.85, 4.85, 12.28], [4.82, 10.02, 12.17], [5.96, 7.5, 12.15], [7.26, 5.07, 12.2], [3.23, 7.74, 12.24], [4.39, 5.27, 12.14], [5.71, 2.82, 12.15], [2.81, 2.99, 12.21], [3.64, 12.47, 12.02], [3.38, 9.33, 14.29], [11.96, 13.45, 14.26], [1.83, 7.07, 14.34], [3.0, 4.57, 14.28], [10.39, 11.11, 14.24], [11.58, 8.69, 14.23], [1.45, 2.28, 14.31], [7.66, 11.37, 14.33], [8.85, 8.9, 14.26], [10.05, 6.46, 14.26], [2.19, 11.79, 14.24], [6.1, 9.11, 14.25], [7.3, 6.66, 14.25], [8.47, 4.14, 14.34], [4.57, 6.84, 14.27], [5.79, 4.38, 14.29], [9.18, 13.67, 14.29], [4.22, 2.08, 14.28], [4.9, 11.6, 14.27], [2.07, 10.22, 16.38], [10.66, 14.3, 16.38], [11.79, 11.86, 16.35], [1.71, 5.48, 16.38], [9.11, 12.09, 16.29], [10.26, 9.57, 16.38], [11.46, 7.13, 16.38], [6.32, 12.27, 16.39], [7.51, 9.77, 16.36], [8.72, 7.34, 16.35], [9.9, 4.87, 16.3], [4.8, 10.01, 16.37], [5.99, 7.55, 16.39], [7.18, 5.12, 16.39], [3.27, 7.77, 16.36], [4.46, 5.23, 16.29], [5.61, 2.78, 16.38], [2.9, 2.99, 16.35], [3.61, 12.46, 16.36], [3.78, 4.11, 9.11]]}, "run_times": ["search for forms and paths on the learned potential PET-MAD, 2 runs (82 to 203 atoms): 64 to 10,060 s each on 16 vCPUs (AMD EPYC, Intel Xeon).", "r²SCAN relaxations of forms, paths and saddles in the DFT code, 20 runs (203 atoms): 25 to 213 s each on one H100.", "force constants on the learned potential PET-MAD, from which DFT's optimiser starts, 12 runs (203 atoms): 133 to 386 s each on 8 vCPUs (AMD EPYC, Intel Xeon).", "search for forms and paths on the learned potential PET-MAD, 44 runs (82 to 203 atoms): 1 to 4,292 s each on 8 vCPUs (AMD EPYC, AMD EPYC 9755, Intel Xeon).", "r²SCAN single point, with a search for lower electronic states, in the DFT code, 14 runs (202 to 433 atoms): 52 to 83 s each on one H100.", "PBEsol stresses of the perfect crystal, for its lattice, in the DFT code (3 atoms): 20 s on 16 vCPUs (AMD EPYC).", "PBEsol single point, with a search for lower electronic states, in the DFT code, 5 runs (202 to 433 atoms): 28 to 46 s each on one H100.", "RPBE stresses of the perfect crystal, for its lattice, in the DFT code (3 atoms): 19 s on 16 vCPUs (AMD EPYC).", "RPBE single point, with a search for lower electronic states, in the DFT code, 5 runs (202 to 433 atoms): 33 to 47 s each on one H100.", "r²SCAN relaxations of forms, paths and saddles in the DFT code, 35 runs (82 atoms): 63 to 4,019 s each on 8 vCPUs (AMD EPYC, AMD EPYC 9755, Intel Xeon).", "r²SCAN relaxations of forms, paths and saddles in the DFT code, 3 runs (82 atoms): 1,279 to 2,006 s each on 32 vCPUs (AMD EPYC 9755).", "r²SCAN single point, with a search for lower electronic states, in the DFT code, 6 runs (81 to 82 atoms): 327 to 573 s each on 8 vCPUs (AMD EPYC, Intel Xeon).", "PBEsol single point, with a search for lower electronic states, in the DFT code, 4 runs (81 to 82 atoms): 200 to 253 s each on 8 vCPUs (AMD EPYC, Intel Xeon).", "RPBE single point, with a search for lower electronic states, in the DFT code, 4 runs (81 to 82 atoms): 152 to 261 s each on 8 vCPUs (AMD EPYC, Intel Xeon).", "r²SCAN relaxation (82 atoms): 105 s on 8 vCPUs (AMD EPYC).", "rev-vdW-DF2 stresses of the perfect crystal, for its lattice, in the DFT code (3 atoms): 36 s on 16 vCPUs (Intel Xeon).", "rev-vdW-DF2 single point, with a search for lower electronic states, in the DFT code, 2 runs (81 to 82 atoms): 183 to 313 s each on 8 vCPUs (AMD EPYC, Intel Xeon).", "r²SCAN relaxation (433 atoms): 20 s on one H100.", "rev-vdW-DF2 single point, with a search for lower electronic states, in the DFT code, 2 runs (432 to 433 atoms): 29 to 45 s each on one H100."]}